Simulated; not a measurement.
{"material": "amorphous Si₄₈Y₂₇Mg₂₅ oxide", "family": "silicate, aluminate and oxynitride glasses", "design": {"Al": 0, "Mg": 25, "Sr": 0, "La": 0, "Y": 27, "Sc": 0, "Ta": 0, "Ti": 0, "nitrogen": 0}, "nominal_atomic_percent": {"Si": 18.36, "Y": 10.32, "Mg": 9.56, "O": 61.76}, "method": "One small cell of this glass, which a learned potential quenched from the melt. r²SCAN in the DFT code relaxed the atoms without spin, in a cell whose volume the potential had set, and HSE06 was run on the result. A gap lies between a cell's highest filled and lowest empty levels at Γ, so tail and defect states count. The formation energy is from the elements' crystals and O₂ and N₂ molecules, with no correction. The quench is many orders of magnitude faster than any real melt's, and the glass has no hydrogen or pores, so a deposited film may be denser or lighter. This composition may crystallise or unmix when it is really melted.", "check_against_measurements": "None of these values has been checked against measurements.", "atoms_in_the_cell": {"Mg": 8, "O": 48, "Si": 14, "Y": 8}, "shows_crystalline_order": false, "formation_energy_ev_per_atom": -3.18, "r2scan_gap_ev": 4.766, "hse06_gap_ev": 5.843, "relaxation": {"converged": true, "steps": 8, "energy_change_ev": -0.088, "largest_force_left_ev_per_angstrom": 0.013}, "structure_from_the_learned_potential": {"cubic_cell_side_angstrom": 10.038, "positions_angstrom": {"Mg": [[1.93, 1.419, 4.77], [9.643, 0.415, 3.735], [5.675, 6.492, 7.396], [3.526, 6.231, 2.162], [9.073, 2.933, 9.919], [7.762, 2.575, 5.235], [7.901, 8.213, 3.499], [8.992, 5.851, 2.178]], "O": [[8.371, 9.833, 2.336], [7.557, 1.688, 0.038], [3.402, 3.038, 9.442], [5.96, 8.424, 2.929], [9.969, 4.791, 3.631], [3.471, 6.729, 6.165], [0.626, 2.114, 3.553], [1.35, 4.935, 6.387], [2.552, 7.563, 3.381], [1.236, 9.611, 2.197], [6.034, 6.904, 5.533], [5.058, 2.631, 1.316], [2.222, 6.336, 8.472], [4.857, 5.957, 3.481], [9.359, 6.142, 0.173], [8.235, 2.749, 3.173], [4.911, 0.869, 8.392], [7.447, 4.4, 9.839], [9.979, 3.761, 1.393], [0.373, 3.63, 8.538], [2.972, 4.51, 1.453], [1.741, 7.192, 1.034], [6.191, 4.28, 5.079], [2.457, 1.918, 1.651], [0.926, 7.369, 6.367], [4.291, 2.455, 5.977], [4.516, 7.407, 0.885], [6.316, 9.408, 0.55], [8.453, 0.734, 5.412], [2.361, 9.369, 7.361], [9.733, 9.438, 7.4], [5.286, 9.85, 6.038], [3.6, 0.477, 4.343], [7.131, 6.905, 0.933], [9.151, 3.835, 6.121], [6.072, 1.614, 4.239], [2.499, 0.074, 9.921], [7.626, 6.091, 3.696], [5.025, 8.251, 8.114], [9.886, 7.465, 3.014], [1.423, 2.284, 6.53], [5.061, 4.573, 7.559], [0.172, 1.111, 0.285], [0.995, 9.724, 5.071], [7.457, 6.584, 8.259], [7.288, 9.647, 7.666], [8.408, 8.204, 5.463], [6.645, 2.611, 6.993]], "Si": [[1.038, 9.032, 6.508], [9.765, 3.32, 2.968], [6.159, 5.786, 4.373], [2.124, 6.297, 6.857], [5.497, 3.57, 6.395], [1.551, 0.709, 1.035], [3.501, 3.025, 1.045], [1.3, 7.954, 2.435], [7.812, 5.984, 9.685], [8.391, 9.521, 6.402], [0.505, 3.584, 6.906], [5.945, 8.032, 1.327], [4.842, 1.122, 5.105], [5.628, 9.67, 7.658]], "Y": [[9.339, 6.039, 5.29], [5.911, 2.898, 9.176], [8.412, 9.778, 9.985], [3.173, 8.153, 9.339], [4.276, 8.083, 4.622], [1.277, 5.095, 0.04], [6.724, 1.314, 2.186], [2.758, 1.448, 8.12]]}}, "structure_relaxed_by_dft": {"cubic_cell_side_angstrom": 10.038, "positions_angstrom": {"Mg": [[1.938, 1.447, 4.748], [9.635, 0.422, 3.748], [5.631, 6.499, 7.386], [3.505, 6.206, 2.164], [9.079, 2.886, 9.905], [7.777, 2.566, 5.226], [7.857, 8.228, 3.523], [8.932, 5.868, 2.166]], "O": [[8.351, 9.844, 2.362], [7.557, 1.668, 0.058], [3.371, 3.012, 9.426], [5.934, 8.441, 2.955], [9.994, 4.802, 3.571], [3.529, 6.69, 6.21], [0.609, 2.125, 3.553], [1.362, 4.947, 6.379], [2.538, 7.55, 3.396], [1.224, 9.579, 2.149], [6.035, 6.91, 5.534], [5.031, 2.649, 1.31], [2.196, 6.352, 8.463], [4.862, 5.965, 3.473], [9.326, 6.165, 0.177], [8.225, 2.772, 3.157], [4.967, 0.877, 8.401], [7.426, 4.403, 9.896], [9.975, 3.74, 1.358], [0.327, 3.661, 8.513], [2.941, 4.496, 1.434], [1.751, 7.159, 1.045], [6.188, 4.284, 5.088], [2.444, 1.9, 1.637], [0.977, 7.377, 6.3], [4.317, 2.443, 6.015], [4.507, 7.402, 0.906], [6.296, 9.408, 0.586], [8.48, 0.742, 5.431], [2.389, 9.361, 7.325], [9.769, 9.42, 7.386], [5.297, 9.85, 6.041], [3.61, 0.503, 4.348], [7.136, 6.919, 1.012], [9.169, 3.858, 6.072], [6.098, 1.608, 4.269], [2.503, 0.077, 9.889], [7.627, 6.075, 3.713], [5.024, 8.264, 8.12], [9.869, 7.476, 2.994], [1.424, 2.302, 6.522], [5.076, 4.561, 7.583], [0.163, 1.09, 0.279], [0.998, 9.752, 5.048], [7.36, 6.594, 8.328], [7.309, 9.633, 7.666], [8.432, 8.205, 5.454], [6.702, 2.642, 7.005]], "Si": [[1.061, 9.039, 6.474], [9.756, 3.319, 2.932], [6.153, 5.787, 4.38], [2.146, 6.302, 6.845], [5.53, 3.569, 6.415], [1.551, 0.691, 1.008], [3.476, 3.015, 1.026], [1.297, 7.937, 2.434], [7.77, 5.987, 9.724], [8.419, 9.515, 6.409], [0.502, 3.595, 6.89], [5.924, 8.036, 1.36], [4.858, 1.128, 5.117], [5.656, 9.665, 7.654]], "Y": [[9.404, 6.02, 5.24], [5.919, 2.913, 9.193], [8.403, 9.741, 0.028], [3.179, 8.15, 9.349], [4.283, 8.075, 4.626], [1.232, 5.107, 0.028], [6.693, 1.33, 2.198], [2.824, 1.434, 8.064]]}}, "run_times": ["a learned potential's quench at 7 K/ps in LAMMPS, 4 melts to a run, 4 runs (398 to 400 atoms): 3,096 to 3,629 s each on 4 vCPUs (AMD EPYC, Intel Xeon).", "a learned potential's quench of 6 small cells in LAMMPS (81 atoms): 223 s on 4 vCPUs (AMD EPYC).", "r²SCAN relaxation, 6 runs (76 to 81 atoms): 20 to 50 s each on 16 vCPUs (Intel Xeon).", "r²SCAN single point, 6 runs (76 to 81 atoms): 7 to 13 s each on 16 vCPUs (Intel Xeon).", "HSE06 single point, 6 runs (76 to 81 atoms): 16 to 30 s each on 16 vCPUs (Intel Xeon)."]}